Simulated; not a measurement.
{"property": "migration barrier, by several methods", "host": "BaO", "host_structure": "rock-salt", "defect": "vacancy of O", "charge": 2, "unpaired_electrons": 0, "definition": "One hop of an atom of O into the fully charged vacancy, over the shortest distance between two sites of that element (in r²SCAN's perfect crystal, 3.92 Å), counted from the lower of its two ends. It had one elastic band, and no other path or form was sought, so it needn't be the barrier to long-range diffusion. That charge needn't be the stable one.", "in_every_method": "The structures are r²SCAN's, in fixed supercells on the host's r²SCAN lattice, and the other methods' values are at those. A method shares the doubts of those that it builds on. There is no zero-point, thermal or spin–orbit term, and the two functionals have no added dispersion term. The supercells have no spin polarisation. A charged cell has a uniform background, and no correction, which would nearly cancel in a barrier.", "check_against_measurements": "The measured barriers were in cubic halides, LiH, MgO and SrTiO₃, and all but one were under 1 eV, so they say little of other oxides, nitrides or higher charges, whose errors may be several times as large.", "methods": [{"method": "r²SCAN", "program": "dft", "how": "Plane-wave PAW DFT at 520 eV, in 216 sites. The structures were relaxed with Γ alone, and the value is from single points with one mean-value k-point.", "known_error": "It missed 18 measured barriers of vacancies in simple salts and oxides by 0.10 eV on average (at worst 0.34 too low).", "barrier_eV": 0.9, "energies_of_the_band's_images_as_relaxed_eV": [0.0, 0.18, 0.79, 0.85, 0.75, 0.18, 0.0]}, {"method": "HSE06", "program": "dft", "how": "r²SCAN's value, plus the change from r²SCAN to HSE06 in self-consistent single points, in 64 sites at 520 eV with one mean-value k-point.", "known_error": "It missed 18 measured barriers of vacancies in simple salts and oxides by 0.12 eV on average (at worst 0.38 too low).", "barrier_eV": 0.89}, {"method": "RPA+ on r²SCAN's orbitals", "program": "dft", "how": "r²SCAN's value, plus the change from r²SCAN to exact exchange with random-phase correlation and a local short-range correction, evaluated once on r²SCAN's orbitals. That is for the whole cell of 64 sites at 500 eV, without the cores' correlation, at the one k-point (½, ½, 0).", "known_error": "It missed 18 measured barriers of vacancies in simple salts and oxides by 0.09 eV on average (at worst 0.33 too low). Another k-point moved its change by up to 0.24 eV in a test with a small gap, and by 0.03 or less in four others.", "barrier_eV": 1.11, "each_run_with_its_scf": ["13.3 minutes on 32 vCPUs, with 16 GiB", "12.3 minutes on 32 vCPUs, with 16 GiB"]}, {"method": "RPA+ on HSE06's orbitals", "program": "dft", "how": "HSE06's value, plus the change from HSE06 to exact exchange with random-phase correlation and a local short-range correction, evaluated once on HSE06's orbitals. That is for the whole cell of 64 sites at 500 eV, without the cores' correlation, at the one k-point (½, ½, 0).", "known_error": "It missed 18 measured barriers of vacancies in simple salts and oxides by 0.09 eV on average (at worst 0.34 too low). Other k-points moved its change by up to 0.05 eV in five hops in Si and Ge.", "barrier_eV": 1.1, "each_run_with_its_scf": ["16.6 minutes on 32 vCPUs, with 20 GiB", "14.9 minutes on 32 vCPUs, with 20 GiB"]}, {"method": "CCSD(T) embedded in RPA+", "program": "dft", "how": "The value in RPA+ on HSE06's orbitals, plus the change when coupled cluster with singles, doubles and perturbative triples replaces it for 64 electrons on and around 1 O and 7 Ba, in the same cell and at the same k-point. It keeps about 8 to 11 virtual natural orbitals for each occupied one, with an MP2 correction for more. The rest of the crystal stays in RPA+.", "known_error": "It missed 18 measured barriers of vacancies in simple salts and oxides by 0.09 eV on average (at worst 0.34 too low). A larger region or more virtual orbitals moved it by up to 0.03 eV in five simple closed-shell hops.", "barrier_eV": 1.09, "each_run_with_its_scf_and_rpa": ["49.6 minutes on 32 vCPUs, with 40 GiB", "47.5 minutes on 32 vCPUs, with 42 GiB"]}], "warnings_in_those_runs": {"correlation_precision": "With these settings, the correlated method runs partly below double precision."}, "structures": {"about": "r²SCAN's places in the smaller cell, in Å, of the atoms near the change, at the minimum and then at the saddle, where like atoms are paired by nearness. A star marks CCSD(T)'s region.", "unit_cell_ang": [[5.544, 0.0, 0.0], [0.0, 5.544, 0.0], [0.0, 0.0, 5.544]], "supercell_ang": [[11.088, 0.0, 0.0], [0.0, 11.088, 0.0], [0.0, 0.0, 11.088]], "atoms": ["O* 0.00 0.00 0.00 → -1.34 0.51 1.34", "Ba* -2.73 0.00 -0.26 → -2.99 -0.02 -0.31", "Ba* 0.26 0.00 2.72 → 0.31 -0.03 2.98", "Ba* 0.04 2.77 -0.05 → -0.07 2.75 0.07", "Ba* 0.04 -2.77 -0.05 → 0.00 -2.89 0.00", "Ba* 2.82 0.00 -0.11 → 2.95 -0.01 -0.07", "Ba* 0.10 0.00 -2.82 → 0.07 -0.01 -2.95", "Ba* -2.73 2.98 2.72 → -2.61 2.75 2.60", "O 0.00 2.72 2.72 → 0.19 2.92 2.87", "O -2.73 2.72 0.00 → -2.87 2.92 -0.20"]}, "run_times": ["r²SCAN relaxation of the crystal, in the DFT code (8 atoms): 13 s on 16 vCPUs (AMD EPYC).", "r²SCAN relaxation, in the DFT code, 4 runs (63 to 215 atoms): 18 to 84 s each on 16 vCPUs (AMD EPYC).", "r²SCAN elastic band, in the DFT code, 2 runs (63 to 215 atoms): 50 to 169 s each on 32 vCPUs (AMD EPYC).", "r²SCAN single point, in the DFT code, 4 runs (63 to 215 atoms): 8 to 83 s each on 16 vCPUs (AMD EPYC).", "HSE06 single point, in the DFT code, 2 runs (63 atoms): 39 to 43 s each on 16 vCPUs (AMD EPYC).", "RPA+ single point on r²SCAN's orbitals, in the DFT code, 2 runs (63 atoms): 738 to 798 s each on 32 vCPUs (AMD EPYC).", "RPA+ single point on HSE06's orbitals, in the DFT code, 2 runs (63 atoms): 900 to 995 s each on 32 vCPUs (AMD EPYC).", "CCSD(T) within RPA+ single point on HSE06's orbitals, in the DFT code, 2 runs (63 atoms): 2,852 to 2,980 s each on 32 vCPUs (AMD EPYC)."]}